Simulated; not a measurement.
{"what": "One Ar atom of 50 eV hits bare Si₀.₅Ge₀.₅(100), with buckled dimers (p(2×2)), along the normal, as an ion from a plasma would", "aimed_at": "a point 0.1 Å from the highest Si atom", "series": "Other records change one of the energy, the projectile, the angle, the aim and the surface.", "method": "Born–Oppenheimer dynamics on r²SCAN forces from plane-wave PAW DFT in VASP, at a cutoff of 400 eV, with the PAW files Si_GW, Ge_d, H_GW and Ar_GW, the Γ point, Gaussian smearing of 0.08 eV and no dipole correction. Our script moved the atoms by velocity Verlet, with a varying time step. The slab was relaxed in r²SCAN, to forces of 0.04 eV/Å, and starts at rest, with no thermal or zero-point motion. The Ar arrives as a neutral atom with 50 eV far from the surface, and stands for an ion that has been neutralised on its way in. The atoms at the slab's back are on weak springs, with friction and a mass of at least 16 daltons, so that they take up the shock as a deep solid would. Atoms over 6.3 Å to the side of the first contact have a weaker friction, which takes up what would have spread sideways, unless the projectile has touched them or they're off their sites. Spin-polarised states are tried as atoms come loose. They're also tried every 70 steps while a bond is broken. From 454 fs on, up to 32 more trials come every four steps while a recoil of B, C, N, O, S, Se, Mo or W that has been torn from its bonds has no moment, or has come back with a high spin (when a lower one is tried), and up to 20 of them every ten steps while a bond is broken and there's no spin. A torn recoil counts as loose. If a trial's state is lower, and the atom or group that gains the moment is loose, that gets the difference back as motion, having been pulled back by too high a state. Otherwise the difference is lost. Whatever comes clear of the slab is taken out of the cell, and its energy is corrected for the rest of its way by calculating it and the slab apart. The run ends 60 fs after the last atom had 1 eV or was on its way out, or at a limit of time or steps. It goes on for up to 510 fs after the hardest collision while a halogen, or a projectile heavier than He, is driven in and most of the energy is potential, since it may then rebound. If a bond has changed, an atom other than H is over 2 Å from its place, or the slab has gained or lost an atom, it's then relaxed with its back held, which is a sudden quench. Any fall to another spin state that VASP made by itself, between trials, counts in the total's error.", "surface": "The slab was cut from the bulk crystal, with 7 atomic layers and an H-capped back. The lowest 2 layers and their H are held. The alloy is one random arrangement, with each layer half Ge and every dimer Si–Ge, whereas Ge gathers at a real face. For this impact it was repeated sideways, to 2 times the area. The cell is Ge₅₆Si₅₆H₃₂, over 245 Å², and 9.5 Å thick. Here only 64 atoms count as its back, and the rest are free.", "known_errors": "This is one trajectory, and no yield or mean. The first collision changes smoothly with the aim and the energy, but what leaves and what damage stays can change wholly with a shift of a few tenths of an Å, as a real surface's vibrations would bring. The surface is undamaged, where one under a plasma is soon disordered. The electrons stay in their ground state, so an ion's neutralisation energy and any heating of the electrons are left out. Along the part of its path that lies no more than 1 Å outside the slab, Lindhard and Scharff's formula puts the projectile's loss to them at 0.8 eV (2% of its energy), which is only a rough guide for so slow an atom. The usual cells' sizes and frictions were tested with the learned potential NEP89 and a ZBL repulsion, on 780 impacts of Ar at 25 to 75 eV on 13 surfaces, against cells of about 800 to 1,500 atoms, which for the amorphous ones were wider but no deeper. The projectile's fate was the same in 97%, and the energy that it kept differed by a mean 0.4% of the impact's. Where either cell lost an atom off its top, both lost as many in about 70%. The counts of broken bonds differed by 28% of their mean. This sort of impact hasn't been checked against measurements.", "depths": "Depths count down from the host's top, which is the highest atom of its own elements in the slab at rest, outside any loose molecule, and are negative above that. Bonds are judged by distance.", "first_atoms_near_the_line_of_flight_in_r²SCAN": [{"atom": "Si", "depth_Å": 0.92, "off_the_line_by_Å": 0.1, "bonded_to": "3 Ge", "its_shortest_bond_Å": 2.34, "Bader_charge_e": 0.25}, {"atom": "Ge", "depth_Å": 3.13, "off_the_line_by_Å": 1.97, "bonded_to": "2 Ge and 2 Si", "its_shortest_bond_Å": 2.39, "Bader_charge_e": -0.26}, {"atom": "Ge", "depth_Å": 4.58, "off_the_line_by_Å": 0.99, "bonded_to": "1 Ge and 3 Si", "its_shortest_bond_Å": 2.37, "Bader_charge_e": -0.37}, {"atom": "Si", "depth_Å": 5.85, "off_the_line_by_Å": 1.08, "bonded_to": "2 Ge and 2 Si", "its_shortest_bond_Å": 2.36, "Bader_charge_e": 0.24}], "outcome_in_r²SCAN": "The Ar is reflected, and keeps 0.98 eV (2.0% of its energy). Knocked out through the back: Si. The impact reaches the slab's back, so the slab wasn't relaxed.", "the_trajectory_in_r²SCAN": {"fs": 592, "steps": 255, "the_projectile's_greatest_depth_Å": 0.35, "its_closest_approaches_Å": {"Ge": 2.24, "Si": 1.33}, "falls_to_a_lower_electronic_state": ["0.17 eV at 76 fs"], "what_came_clear": [{"what": "Si", "through": "the back", "clear_after_fs": 226, "from_depths_Å": [5.9], "kinetic_energy_far_away_eV": 1.98, "degrees_from_the_normal": 50, "cost_of_the_rest_of_its_way_when_taken_out_eV": 0.08}, {"what": "Ar", "through": "the top", "clear_after_fs": 298, "kinetic_energy_far_away_eV": 0.98, "degrees_from_the_normal": 11, "turned_by_degrees": 169, "cost_of_the_rest_of_its_way_when_taken_out_eV": 0.0}], "greatest_kinetic_energy_of_one_of_the_slab's_atoms_eV": {"Si": {"in_the_trajectory": 40.64, "from_a_head-on_collision_of_two_free_atoms": 48.48}, "Ge": {"in_the_trajectory": 19.54, "from_a_head-on_collision_of_two_free_atoms": 45.79}}, "where_the_energy_is_at_the_end_eV": {"the_motion_of_all_that_left": 2.96, "the_motion_of_all_that_stayed": 6.13, "potential_energy": 20.8, "taken_up_by_friction": 19.65, "lost_in_changes_of_electronic_state": 0.16, "lost_by_the_total's_error": 0.29}, "some_steps": {"columns": ["fs", "the projectile's depth, Å", "its kinetic energy, eV", "its nearest atom, Å", "the slab's kinetic energy, eV", "the potential energy, eV"], "rows": [[0.8, -3.02, 50.01, "Ge 3.87", 0.0, -0.02], [5.0, -2.37, 49.93, "Si 3.29", 0.0, 0.08], [9.2, -1.72, 49.39, "Si 2.64", 0.0, 0.63], [13.4, -1.07, 47.13, "Si 2.00", 0.02, 2.86], [17.9, -0.43, 31.79, "Si 1.42", 2.02, 16.16], [20.1, -0.21, 15.08, "Si 1.33", 11.76, 23.42], [31.1, 0.14, 1.78, "Ge 2.41", 39.46, 8.7], [55.5, 0.35, 1.06, "Ge 2.27", 31.17, 17.77], [109.6, -0.03, 1.31, "Ge 3.44", 19.36, 27.81], [160.9, -0.7, 0.87, "Ge 2.80", 14.93, 28.56], [228.9, -1.93, 0.91, "Ge 3.39", 10.3, 26.86], [288.9, -3.2, 0.98, "Si 4.06", 11.21, 23.24], [330.9, null, null, null, 10.19, 22.79], [582.9, null, null, null, 6.11, 21.01]]}}, "the_hardest_collision": {"about": "The step with the greatest force on the projectile, before anything had left. Its potential energy counts from the slab at rest and the projectile far away, and is a single point in each method on r²SCAN's structures. ", "fs": 20.1, "depth_Å": -0.21, "nearest_atom": "Si", "distance_Å": 1.33, "r²SCAN_force_eV_per_Å": 88.6, "the_projectile's_kinetic_energy_eV": 15.08, "potential_energy_eV": {"r²SCAN": 23.42, "r²SCAN+rVV10": 23.28, "PBEsol": 22.77, "RPBE": 24.05}, "the_methods'_spread": "1.28 eV, which is 3% of the impact's energy", "potential_energy_in_tests_eV": {"r²SCAN with more k-points": 23.54}}, "starting_structure": {"about": "36 atoms at and beneath the first contact, relaxed in r²SCAN. All places are in Cartesian Å, with x and y from the aim, and z from the host's top. The line of flight crosses x = y = 0 at z = -0.92.", "cell": [[11.067, 11.067, 0.0], [-11.067, 11.067, 0.0], [0.0, 0.0, 23.5]], "r²SCAN_gap_on_these_k-points_eV": 0.59, "atoms": ["Ge -2.56 -3.03 0.00", "Ge 3.64 -4.28 -0.01", "Ge 3.01 2.54 -0.06", "Ge -1.90 1.37 -0.07", "Si -0.09 -0.03 -0.92", "Si -4.35 -1.63 -0.95", "Si 1.18 3.90 -0.97", "Ge 4.56 -2.44 -1.45", "Ge -3.45 -4.87 -1.46", "Ge 2.07 0.69 -1.48", "Si -0.90 3.07 -1.54", "Ge -0.86 -2.14 -1.72", "Si -3.52 0.41 -1.74", "Si 2.01 -5.14 -1.75", "Si 2.01 5.93 -1.75", "Si 4.66 3.40 -1.75", "Ge -2.16 4.63 -2.89", "Ge 3.28 -0.92 -2.92", "Si -4.97 1.90 -2.92", "Si 0.60 -3.65 -2.97", "Ge -4.97 -3.65 -3.10", "Ge 0.55 1.89 -3.13", "Si -2.23 -0.88 -3.23", "Si 3.32 4.64 -3.23", "Si -0.78 -5.03 -4.30", "Ge 4.73 0.49 -4.31", "Ge -3.61 3.27 -4.38", "Si 1.91 -2.27 -4.41", "Si -3.57 -2.28 -4.48", "Si 1.96 3.26 -4.49", "Ge -0.85 0.50 -4.58", "Ge -2.17 -3.69 -5.75", "Ge 3.32 1.85 -5.80", "Si 0.61 -0.89 -5.85", "Si -2.25 1.91 -5.87", "Si 1.94 0.51 -7.20"]}, "run_times": ["r²SCAN relaxation in VASP (144 atoms): 4,425 s on 32 vCPUs (AMD EPYC).", "single points of a free atom or molecule in VASP, in several spin states (r²SCAN), 2 runs (1 atoms): 32 to 36 s each on 16 vCPUs (AMD EPYC, Intel Xeon).", "a leg of a r²SCAN trajectory in VASP, 12 runs (145 atoms): 4,232 to 11,775 s each on 32 vCPUs (AMD EPYC, Intel Xeon).", "single points in VASP (r²SCAN, r²SCAN+rVV10, PBEsol, RPBE), 2 runs (144 to 145 atoms): 586 to 1,728 s each on 32 vCPUs (Intel Xeon).", "single points of a free atom or molecule in VASP, in several spin states (r²SCAN, r²SCAN+rVV10, PBEsol, RPBE) (1 atoms): 54 s on 16 vCPUs (AMD EPYC).", "r²SCAN single point in VASP, with Bader's charges by critic2 (144 atoms): 305 s on 32 vCPUs (AMD EPYC).", "single point in VASP (r²SCAN), 2 runs (144 to 145 atoms): 780 to 846 s each on 32 vCPUs (AMD EPYC)."]}